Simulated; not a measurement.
{"formula": "Mo4Mn", "space_group": "I4/m", "property": "magnetic ground state among collinear orders", "method": {"name": "r²SCAN", "program": "dft", "known_error": "On metals of V to Ni other than oxides and halides in our tests, it told rightly whether a magnet has a net moment or is an antiferromagnet in 82 of 96, made strong magnets' net moments 14% too large on average, and gave moments to 13 of 22 that have no magnetic order. Its competing phases and elements may have used any of our builds. Put on one zero, their energies agreed within 0.13 meV per atom in nine of ten, but about one magnetic run in fifty ended in another state."}, "notes": ["The moments are spins alone, and a site's is that within a sphere whose radius is about 0.4 of its atom's shortest bond.", "Plain r²SCAN's moments in the antiferromagnetic metals that we tested were about right where the measured ones are large, but 1 to 2 μB too high where those are about 2 μB or less. Plain r²SCAN also gives moments, small or large, to many metals that have no magnetic order."], "caution": "Some of these results are doubtful; see the notes after them.", "values": {"magnetic_order": "antiferromagnetic", "kind_of_order_is_decided_in_this_method": true, "net_moment_μB_per_formula_unit": 0.0, "site_moments_μB": {"Mo": [0.31, -0.31], "Mn": [3.38, -3.38]}, "list_of_orders": [{"order": "the ground state's order (spins opposed in none of the Mn–Mn pairs at 3.15 Å and all at 5.16 Å)", "energy_meV_per_magnetic_atom": -136}, {"order": "spins opposed in half of the Mn–Mn pairs at 3.15 Å and 3/4 at 5.16 Å", "energy_meV_per_magnetic_atom": -6.9}, {"order": "parallel spins", "energy_meV_per_magnetic_atom": 0}, {"order": "spins opposed in none of the Mn–Mn pairs at 3.15 Å and half at 5.16 Å", "energy_meV_per_magnetic_atom": 15.3}, {"order": "spins opposed in all of the Mn–Mn pairs at 3.15 Å and half at 5.16 Å", "energy_meV_per_magnetic_atom": 42}]}, "structure": {"cell": {"a": 6.944, "c": 3.164}, "sites": [["Mo", "8h", 0.1963, 0.3937, 0], ["Mn", "2a", 0, 0, 0]], "relaxed_in": "r²SCAN", "starting_structure": "a guess, made by putting other elements into a known structure and scaling its cell"}, "ground_state": {"method": "r²SCAN", "program": "dft", "energy_above_hull_meV_per_atom": 70}, "notes_on_the_results": {"notes": ["By their coarse meshes of k-points, the list's energies can be several meV off.", "Spins are parallel out to 3.16 Å, and opposed in all of the Mn–Mn pairs at 5.16 Å and in none at 6.33 Å. The spins form alternating (100) layers, 3.5 Å apart.", "This is the lowest state found from six collinear starts. The list's distances and energies, per Mn, are from rougher runs with fewer k-points, on the structure relaxed from parallel spins. With the two compared states relaxed and with the full k-points, this state lies 146 meV per Mn below parallel spins. The list leaves out further states, from +41 up."]}}